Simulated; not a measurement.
{"material": "Fd-3m YRh₂(100) on C2/c Bi₂Ti₄O₁₁(100)", "family": "metals on semiconductors and insulators", "design": {"substrate": "Bi2Ti4O11", "film": "YRh2", "fit": 1}, "method": "One abrupt interface between two stoichiometric slabs in vacuum, at 0 K, with the film strained to the substrate. Indices are on the axes of each space group's standard setting. Each crystal was relaxed beforehand in r²SCAN+rVV10 in VASP. The learned potential PET-MAD ranked its faces and endings, and with D3 chose the arrangement, and but for magnetic metals and some other magnets set the film's thinning and inner displacements and each slab's far face, which DFT holds as they are. r²SCAN+rVV10 in our DFT code (PAW, 480 eV, dipole correction) relaxed up to 6 Å on each side of the interface, and the same atoms of each slab alone, for up to three pairs of endings. The values are those of the pair with the highest work of separation less the cost of its two cuts, which is the potential's less what the bare slabs gain in DFT. Band edges are those of the unstrained bulk crystals in HSE06, plus any spin–orbit shift from r²SCAN in VASP, lined up by the atoms' potentials in each slab's middle, and followed to the interface along any field there.", "check_against_measurements": {"summary": "The barriers were compared with published measurements on 249 pairs, whatever face was measured and with a pair's two barriers related by its measured gap, and were 0.45 eV off for electrons and 0.53 for holes (root mean square), with the largest misses on wide gaps. Their differences between two substrates under one metal beat predicting none, though for electrons only narrowly without the gaps of over 5 eV, but those between two metals on one substrate didn't: they were 0.44 eV off against 0.38, though 70% of those measured at 0.2 eV or more had the right sign. The works were compared with those of 62 pairs, mostly from liquid drops on ceramics or glass and then raised by 28% (the median by which the solid metals' calculated surface energies exceed their liquids' measured surface tensions), and were 0.76 J/m² too high on average, most of all on nitrides, SiC and diamond, and their differences were worse than predicting none (1.04 against 0.54 J/m²). The dipole is unchecked. Where two metals' barriers were calculated to differ by 0.65 eV or more, the measured difference was typically a third of that, so a ranking of metals is the calculation's, and may not hold in real contacts. The 25 electron barriers that were calculated at 0.6 eV or less, with 1.5 eV or more for holes, were 0.5 eV too low on average. About a fifth of the library was added after this comparison: most of its magnets, ordered alloys and semimetals, every crystal of over 24 atoms, and those with Pr, Nd or a noble gas. Eleven electron barriers with those metals, seven of them Cr's, were then 0.77 eV off, or 0.43 without Cr on BN, which was 2.2 eV too low. Three more were stopped unfinished.", "properties": {"electron barrier": {"bar": "missed, with an error in a change of substrate of 0.63 eV, against a bar of 0.40 and 1.31 for predicting no change", "least_change_taken_as_resolved": "0.65 eV"}, "hole barrier": {"bar": "missed, with an error in a change of substrate of 0.80 eV, against a bar of 0.40 and 1.71 for predicting no change", "least_change_taken_as_resolved": "0.8 eV"}}, "failed": {"a barrier's change between two metals on one substrate": "an error of 0.44 eV, against a bar of 0.40 and 0.38 for predicting no change", "work of separation": "an error in a change of 1.04 J/m², against a bar of 0.45 and 0.54 for predicting no change"}}, "known_limit": "Against measurements of liquid metals on crystals with a gap, this method's works of separation did worse than predicting no change. They are those of ideal, clean faces, and can be many times the measured ones, above all on diamond, SiC and nitrides. Our DFT code often warns that a k-mesh, which is shifted off Γ, lacks the crystal's symmetry. For 107 bulk crystals with that warning, the HSE06 gaps were within 0.1 eV of VASP's. Its effect on the slabs is untested.", "warnings": ["Only those faces of Bi₂Ti₄O₁₁ that have small cells were tried, so it may have one of lower energy.", "Nothing tests how far the two crystals would react in time, or whether this interface could be grown. Other faces, endings or oxygen contents can give very different values."], "caution": "Some of these results are doubtful; see the notes after them.", "substrate": {"formula": "Bi2Ti4O11", "space_group": "C2/c", "lattice_lengths_A": [14.6, 3.801, 14.941], "face": "(100)", "cells_in_the_ending": 1, "outer_planes_before_relaxing": "BiO, O at 0.8 Å, O at 1.3 Å, BiO at 2.1 Å (the cut goes through a plane of Bi₂O₂, and leaves it partly filled, with BiO)", "on_the_relaxed_bare_face": "each element's outermost atom lies at a depth of 0.0 Å for O, 0.1 Å for Bi and 2.5 Å for Ti", "hse06_gap_eV": 3.56, "r2scan_rvv10_gap_without_spin_orbit_coupling_eV": 2.52, "spin_orbit_coupling_included": true, "bare_ionisation_energy_eV": 7.04, "bare_electron_affinity_eV": 3.48}, "film": {"formula": "YRh2", "space_group": "Fd-3m", "lattice_lengths_A": [7.482, 7.482, 7.482], "face": "(100)", "cells_in_the_ending": 1, "outer_planes_before_relaxing": "Y, Rh₂ at 0.9 Å, Y at 1.9 Å, Rh₂ at 2.8 Å", "on_the_relaxed_bare_face": "each element's outermost atom lies at a depth of 0.0 Å for Y and 0.9 Å for Rh", "note": "The lattice lengths are the unstrained crystal's, and the bare levels the strained film's.", "bare_work_function_eV": 3.19}, "fit": "4 cells of YRh₂(100) on 2 of Bi₂Ti₄O₁₁(100), with [001] along [010], in 113.6 Å² and 288 atoms; the film is strained by +1.6% and −0.1% in the plane and −0.8% along its normal", "values": {"electron_barrier_eV": 0.39, "hole_barrier_eV": 3.16, "work_of_separation_J_per_m2": 2.75, "shortest_distance_across_A": 2.12, "interface_dipole_eV": -0.69}, "standard_errors": {"electron_barrier_eV": 0.2, "hole_barrier_eV": 0.2, "interface_dipole_eV": 0.2}, "definitions": {"electron_barrier_eV": "The substrate's conduction edge less the Fermi level.", "hole_barrier_eV": "The Fermi level less the substrate's valence edge.", "work_of_separation_J_per_m2": "The energy to part the interface into two relaxed slabs, with the film still strained.", "shortest_distance_across_A": "The shortest distance between an atom of the substrate and one of the film.", "interface_dipole_eV": "How far joining raises the film's levels against the substrate's, from where a common vacuum level puts them.", "standard_errors": "Rough allowances for tied endings, a field in a slab, charge in r²SCAN's bands or a semimetal's gap on the k-mesh. They aren't statistical, and leave out the method's own error."}, "search": ["the learned potential PET-MAD, with D3's dispersion, relaxed 64 placings of 3 pairs of endings, and has a work of separation of 2.75 J/m² for this one", "Bi₂Ti₄O₁₁ ends, before relaxing and in one cell of its face, in BiO, O at 0.8 Å, O at 1.3 Å, BiO at 2.1 Å (the cut goes through a plane of Bi₂O₂, and leaves it partly filled, with BiO)", "YRh₂ ends, before relaxing and in one cell of its face, in Y, Rh₂ at 0.9 Å, Y at 1.9 Å, Rh₂ at 2.8 Å"], "other_endings": ["in the same DFT with YRh₂ ending in Rh, Y at 0.9 Å, Rh₂ at 1.9 Å, Y at 2.8 Å (the cut goes through a plane of Rh₂, and leaves it partly filled, with Rh), which ranks 0.75 J/m² behind: electron barrier 0.47 eV, hole barrier 3.09 eV, dipole −0.23 eV and work of separation 2.15 J/m², with a bare work function of 3.71 eV for YRh₂ and Rh–O nearest across (its joined cell's furthest atom, of O, moved 2.92 Å; less sure, for charge in r²SCAN's own bands, a rearranged joined cell and the start of a reaction or of mixing)", "in the same DFT with YRh₂ ending in Rh₂, Y at 0.9 Å, Rh₂ at 1.9 Å, Y at 2.8 Å, which ranks 0.85 J/m² behind: electron barrier 0.37 eV, hole barrier 3.19 eV, dipole +0.48 eV and work of separation 1.89 J/m², with a bare work function of 4.32 eV for YRh₂ and Rh–O nearest across (its joined cell's furthest atom, of Rh, moved 3.43 Å; less sure, for charge in r²SCAN's own bands, a rearranged joined cell and the start of a reaction or of mixing)"], "bonding": "shortest distance across 2.12 Å (Y–O, the film's atom first); contacts within 1.17 times their covalent radii and 0.7 Å of both atoms' shortest: Y–O 14.1 per nm² at 2.12–2.56 Å, Rh–Bi 4.4 per nm² at 2.63–3.28 Å, Y–Bi 0.9 per nm² at 3.25 Å", "structure": {"cell_A": [[7.603, 0.0, 0.0], [0.0, 14.941, 0.0], [0.0, 0.0, 50.4]], "symbols": "Bi O O O O Bi Ti Ti O O O O Ti Ti O O O O O O Ti Ti O O O O Ti Ti Bi Bi O O O O O O O O Bi Bi Ti Ti O O O O Ti Ti O O O O O O Ti Ti O O O O Ti Ti Bi Bi O O O O O O O O Bi Bi Ti Ti O O O O Ti Ti O O O O O O Ti Ti O O O O Ti Ti Bi O O O O Bi Bi O O O O Bi Ti Ti O O O O Ti Ti O O O O O O Ti Ti O O O O Ti Ti Bi Bi O O O O O O O O Bi Bi Ti Ti O O O O Ti Ti O O O O O O Ti Ti O O O O Ti Ti Bi Bi O O O O O O O O Bi Bi Ti Ti O O O O Ti Ti O O O O O O Ti Ti O O O O Ti Ti Bi O O O O Bi Rh Rh Y Rh Rh Y Rh Rh Y Rh Rh Y Rh Rh Y Rh Rh Y Rh Rh Y Rh Rh Y Rh Rh Y Rh Rh Y Rh Rh Y Rh Rh Y Rh Rh Y Rh Rh Y Rh Rh Y Rh Rh Y Rh Rh Y Rh Rh Y Rh Rh Y Rh Rh Y Rh Rh Y Rh Rh Y Rh Rh Y Rh Rh Y Rh Rh Y Rh Rh Y Rh Rh Y Rh Rh Y", "substrate_atoms": 204, "positions_from_the_learned_potential_A": [[2.53, 13.51, 6.83], [0.9, 12.09, 6.72], [0.99, 0.03, 7.51], [2.89, 9.57, 7.94], [2.82, 12.54, 8.7], [0.7, 11.03, 8.53], [2.82, 8.24, 9.2], [0.94, 0.49, 9.27], [2.86, 0.28, 9.43], [0.94, 7.75, 9.12], [2.84, 6.33, 10.03], [0.95, 13.8, 10.26], [2.84, 13.6, 10.6], [0.95, 6.22, 10.54], [2.84, 9.29, 10.62], [0.96, 2.05, 10.29], [2.93, 11.91, 11.33], [0.91, 4.56, 11.3], [0.94, 7.16, 12.04], [2.85, 14.48, 12.16], [0.95, 2.81, 11.9], [2.84, 10.31, 12.16], [0.96, 10.12, 12.5], [2.85, 2.56, 12.34], [0.94, 1.19, 13.34], [2.86, 8.66, 13.34], [0.98, 8.39, 13.45], [2.82, 0.92, 13.45], [0.69, 12.9, 13.9], [3.11, 5.43, 13.9], [0.98, 3.97, 13.99], [2.82, 11.44, 13.99], [0.9, 6.82, 14.67], [2.9, 14.29, 14.67], [1.0, 9.3, 15.24], [2.8, 1.83, 15.24], [0.92, 12.15, 15.92], [2.88, 4.68, 15.92], [1.21, 3.22, 16.01], [2.6, 10.69, 16.01], [0.92, 7.73, 16.47], [2.88, 0.26, 16.47], [0.96, 14.93, 16.58], [2.84, 7.46, 16.58], [0.94, 6.0, 17.45], [2.86, 13.47, 17.45], [0.95, 13.27, 17.81], [2.85, 5.8, 17.81], [0.95, 9.02, 17.83], [2.85, 1.55, 17.83], [1.04, 11.6, 18.6], [2.76, 4.13, 18.6], [2.85, 6.71, 19.38], [0.95, 14.18, 19.38], [2.85, 2.46, 19.39], [0.95, 9.93, 19.39], [2.86, 9.73, 19.76], [0.94, 2.26, 19.76], [2.84, 0.79, 20.63], [0.96, 8.26, 20.63], [2.88, 7.99, 20.74], [0.92, 0.52, 20.74], [2.6, 12.51, 21.19], [1.21, 5.04, 21.19], [2.88, 3.58, 21.28], [0.92, 11.05, 21.28], [2.8, 6.43, 21.96], [1.0, 13.9, 21.96], [2.9, 8.91, 22.53], [0.9, 1.44, 22.53], [2.82, 11.75, 23.21], [0.98, 4.28, 23.21], [3.11, 2.83, 23.3], [0.69, 10.3, 23.3], [2.82, 7.34, 23.76], [0.98, 14.81, 23.76], [2.86, 14.54, 23.95], [0.96, 7.09, 23.89], [2.88, 5.61, 24.76], [0.94, 13.07, 24.77], [2.83, 12.89, 25.15], [0.96, 5.33, 25.0], [2.89, 8.52, 25.24], [0.95, 1.12, 25.14], [2.94, 11.15, 25.79], [0.86, 3.68, 25.68], [0.97, 6.28, 26.65], [2.82, 13.59, 26.81], [0.9, 2.1, 26.67], [2.87, 9.58, 26.61], [1.01, 9.44, 27.1], [2.84, 1.9, 27.09], [0.86, 0.45, 27.88], [2.85, 8.08, 28.18], [0.95, 7.55, 27.83], [2.73, 0.09, 27.92], [2.89, 4.37, 28.46], [1.02, 3.41, 28.26], [0.93, 6.6, 29.42], [2.86, 0.02, 29.69], [1.14, 8.64, 31.29], [0.3, 2.28, 30.78], [6.33, 13.51, 6.83], [4.7, 12.09, 6.72], [4.79, 0.03, 7.51], [6.69, 9.57, 7.94], [6.62, 12.54, 8.7], [4.5, 11.03, 8.53], [6.62, 8.24, 9.2], [4.74, 0.49, 9.27], [6.66, 0.28, 9.43], [4.74, 7.75, 9.12], [6.64, 6.33, 10.03], [4.75, 13.8, 10.26], [6.65, 13.6, 10.6], [4.75, 6.22, 10.54], [6.65, 9.29, 10.62], [4.76, 2.05, 10.29], [6.73, 11.91, 11.33], [4.71, 4.56, 11.3], [4.74, 7.16, 12.04], [6.65, 14.48, 12.16], [4.75, 2.81, 11.9], [6.64, 10.31, 12.16], [4.76, 10.12, 12.5], [6.65, 2.56, 12.34], [4.74, 1.19, 13.34], [6.67, 8.66, 13.34], [4.78, 8.39, 13.45], [6.62, 0.92, 13.45], [4.5, 12.9, 13.9], [6.91, 5.43, 13.9], [4.78, 3.97, 13.99], [6.62, 11.44, 13.99], [4.7, 6.82, 14.67], [6.7, 14.29, 14.67], [4.8, 9.3, 15.24], [6.6, 1.83, 15.24], [4.72, 12.15, 15.92], [6.68, 4.68, 15.92], [5.01, 3.22, 16.01], [6.4, 10.69, 16.01], [4.72, 7.73, 16.47], [6.68, 0.26, 16.47], [4.76, 14.93, 16.58], [6.64, 7.46, 16.58], [4.74, 6.0, 17.45], [6.66, 13.47, 17.45], [4.75, 13.27, 17.81], [6.65, 5.8, 17.81], [4.75, 9.02, 17.83], [6.65, 1.55, 17.83], [4.84, 11.6, 18.6], [6.56, 4.13, 18.6], [6.65, 6.71, 19.38], [4.75, 14.18, 19.38], [6.65, 2.46, 19.39], [4.75, 9.93, 19.39], [6.66, 9.73, 19.76], [4.74, 2.26, 19.76], [6.64, 0.79, 20.63], [4.76, 8.26, 20.63], [6.68, 7.99, 20.74], [4.72, 0.52, 20.74], [6.4, 12.51, 21.19], [5.01, 5.04, 21.19], [6.68, 3.58, 21.28], [4.72, 11.05, 21.28], [6.6, 6.43, 21.96], [4.8, 13.9, 21.96], [6.7, 8.91, 22.53], [4.7, 1.44, 22.53], [6.62, 11.75, 23.21], [4.78, 4.28, 23.21], [6.91, 2.83, 23.3], [4.5, 10.3, 23.3], [6.62, 7.34, 23.76], [4.78, 14.81, 23.76], [6.65, 14.54, 23.94], [4.76, 7.11, 23.93], [6.65, 5.62, 24.75], [4.75, 13.1, 24.76], [6.64, 12.87, 25.09], [4.78, 5.41, 25.15], [6.71, 8.52, 25.24], [4.72, 1.2, 25.12], [6.7, 11.15, 25.81], [4.74, 3.79, 25.97], [4.82, 6.35, 26.82], [6.6, 13.58, 26.79], [4.74, 2.06, 26.67], [6.71, 9.57, 26.62], [4.79, 9.46, 27.17], [6.62, 1.86, 27.08], [4.71, 0.47, 27.91], [6.75, 8.14, 28.18], [4.84, 7.7, 27.98], [6.64, 0.01, 27.89], [6.63, 4.3, 29.11], [4.71, 3.04, 28.81], [4.85, 7.28, 29.76], [6.38, 14.63, 29.73], [6.48, 5.32, 31.14], [3.05, 3.8, 31.47], [2.41, 2.24, 43.68], [4.35, 4.19, 43.68], [7.17, 3.21, 43.07], [2.4, 4.16, 41.98], [4.35, 2.27, 41.98], [1.47, 1.35, 41.1], [2.45, 6.04, 40.17], [0.5, 4.13, 40.16], [3.37, 3.21, 39.25], [2.42, 0.41, 38.29], [0.52, 2.28, 38.29], [1.47, 5.08, 37.36], [2.41, 2.27, 36.48], [4.35, 4.14, 36.42], [7.15, 3.24, 35.48], [2.41, 4.11, 34.68], [4.33, 2.22, 34.61], [1.59, 1.43, 33.65], [2.52, 6.04, 32.92], [0.58, 4.11, 32.79], [4.63, 1.12, 30.13], [2.41, 9.71, 43.68], [4.35, 11.66, 43.68], [7.17, 10.68, 43.07], [2.4, 11.63, 41.98], [4.35, 9.74, 41.98], [1.47, 8.82, 41.1], [2.45, 13.51, 40.17], [0.5, 11.6, 40.16], [3.37, 10.68, 39.25], [2.42, 7.88, 38.29], [0.52, 9.75, 38.29], [1.47, 12.55, 37.36], [2.39, 9.75, 36.42], [4.31, 11.63, 36.41], [7.15, 10.71, 35.49], [2.34, 11.64, 34.57], [4.28, 9.69, 34.65], [1.47, 8.88, 33.39], [2.32, 13.62, 32.81], [0.3, 11.72, 32.82], [2.73, 7.42, 30.44], [6.21, 13.45, 43.68], [0.55, 0.45, 43.68], [3.37, 14.42, 43.07], [6.2, 0.43, 41.98], [0.54, 13.47, 41.98], [5.27, 12.55, 41.1], [6.25, 2.3, 40.17], [4.3, 0.4, 40.16], [7.18, 14.42, 39.25], [6.22, 11.61, 38.29], [4.32, 13.48, 38.29], [5.27, 1.34, 37.36], [6.2, 13.47, 36.43], [0.54, 0.42, 36.46], [3.37, 14.39, 35.54], [6.27, 0.38, 34.62], [0.49, 13.51, 34.62], [4.95, 12.26, 33.51], [6.22, 2.12, 32.79], [4.37, 0.17, 32.89], [7.2, 14.22, 31.7], [6.21, 5.98, 43.68], [0.55, 7.92, 43.68], [3.37, 6.95, 43.07], [6.2, 7.9, 41.98], [0.54, 6.0, 41.98], [5.27, 5.08, 41.1], [6.25, 9.77, 40.17], [4.3, 7.87, 40.16], [7.18, 6.95, 39.25], [6.22, 4.14, 38.29], [4.32, 6.01, 38.29], [5.27, 8.81, 37.36], [6.22, 5.99, 36.39], [0.54, 7.88, 36.44], [3.43, 6.91, 35.5], [6.33, 7.89, 34.54], [0.54, 6.07, 34.53], [5.44, 5.08, 33.22], [6.2, 9.82, 32.85], [4.33, 7.82, 32.91], [6.88, 7.48, 30.8]], "relaxed_positions_A": [[2.53, 13.51, 6.83], [0.9, 12.09, 6.72], [0.99, 0.03, 7.51], [2.89, 9.57, 7.94], [2.82, 12.54, 8.7], [0.7, 11.03, 8.53], [2.82, 8.24, 9.2], [0.94, 0.49, 9.27], [2.86, 0.28, 9.43], [0.94, 7.75, 9.12], [2.84, 6.33, 10.03], [0.95, 13.8, 10.26], [2.84, 13.6, 10.6], [0.95, 6.22, 10.54], [2.84, 9.29, 10.62], [0.96, 2.05, 10.29], [2.93, 11.91, 11.33], [0.91, 4.56, 11.3], [0.94, 7.16, 12.04], [2.85, 14.48, 12.16], [0.95, 2.81, 11.9], [2.84, 10.31, 12.16], [0.96, 10.12, 12.5], [2.85, 2.56, 12.34], [0.94, 1.19, 13.34], [2.86, 8.66, 13.34], [0.98, 8.39, 13.45], [2.82, 0.92, 13.45], [0.69, 12.9, 13.9], [3.11, 5.43, 13.9], [0.98, 3.97, 13.99], [2.82, 11.44, 13.99], [0.9, 6.82, 14.67], [2.9, 14.29, 14.67], [1.0, 9.3, 15.24], [2.8, 1.83, 15.24], [0.92, 12.15, 15.92], [2.88, 4.68, 15.92], [1.21, 3.22, 16.01], [2.6, 10.69, 16.01], [0.92, 7.73, 16.47], [2.88, 0.26, 16.47], [0.96, 14.93, 16.58], [2.84, 7.46, 16.58], [0.94, 6.0, 17.45], [2.86, 13.47, 17.45], [0.95, 13.27, 17.81], [2.85, 5.8, 17.81], [0.95, 9.02, 17.83], [2.85, 1.55, 17.83], [1.04, 11.6, 18.6], [2.76, 4.13, 18.6], [2.85, 6.71, 19.38], [0.95, 14.18, 19.38], [2.85, 2.46, 19.39], [0.95, 9.93, 19.39], [2.86, 9.73, 19.76], [0.94, 2.26, 19.76], [2.84, 0.79, 20.63], [0.96, 8.26, 20.63], [2.88, 7.99, 20.74], [0.92, 0.52, 20.74], [2.6, 12.51, 21.19], [1.21, 5.04, 21.19], [2.88, 3.58, 21.28], [0.92, 11.05, 21.28], [2.8, 6.43, 21.96], [1.0, 13.9, 21.96], [2.9, 8.91, 22.53], [0.9, 1.44, 22.53], [2.82, 11.75, 23.21], [0.98, 4.28, 23.21], [3.11, 2.83, 23.3], [0.69, 10.3, 23.3], [2.82, 7.34, 23.76], [0.98, 14.81, 23.76], [2.87, 14.54, 23.93], [0.94, 7.08, 23.85], [2.85, 5.6, 24.75], [0.95, 13.08, 24.76], [2.84, 12.89, 25.15], [0.94, 5.34, 25.01], [2.85, 8.51, 25.22], [0.89, 1.11, 25.12], [2.9, 11.12, 25.75], [0.78, 3.68, 25.64], [0.93, 6.29, 26.63], [2.85, 13.56, 26.81], [0.89, 2.14, 26.71], [2.83, 9.57, 26.61], [0.95, 9.45, 27.09], [2.82, 1.83, 26.99], [0.88, 0.45, 27.85], [2.8, 8.07, 28.14], [0.91, 7.57, 27.82], [2.74, 0.08, 27.89], [2.9, 4.44, 28.45], [1.08, 3.39, 28.23], [0.88, 6.62, 29.4], [2.86, 0.01, 29.65], [1.08, 8.57, 31.32], [0.39, 2.21, 30.81], [6.33, 13.51, 6.83], [4.7, 12.09, 6.72], [4.79, 0.03, 7.51], [6.69, 9.57, 7.94], [6.62, 12.54, 8.7], [4.5, 11.03, 8.53], [6.62, 8.24, 9.2], [4.74, 0.49, 9.27], [6.66, 0.28, 9.43], [4.74, 7.75, 9.12], [6.64, 6.33, 10.03], [4.75, 13.8, 10.26], [6.65, 13.6, 10.6], [4.75, 6.22, 10.54], [6.65, 9.29, 10.62], [4.76, 2.05, 10.29], [6.73, 11.91, 11.33], [4.71, 4.56, 11.3], [4.74, 7.16, 12.04], [6.65, 14.48, 12.16], [4.75, 2.81, 11.9], [6.64, 10.31, 12.16], [4.76, 10.12, 12.5], [6.65, 2.56, 12.34], [4.74, 1.19, 13.34], [6.67, 8.66, 13.34], [4.78, 8.39, 13.45], [6.62, 0.92, 13.45], [4.5, 12.9, 13.9], [6.91, 5.43, 13.9], [4.78, 3.97, 13.99], [6.62, 11.44, 13.99], [4.7, 6.82, 14.67], [6.7, 14.29, 14.67], [4.8, 9.3, 15.24], [6.6, 1.83, 15.24], [4.72, 12.15, 15.92], [6.68, 4.68, 15.92], [5.01, 3.22, 16.01], [6.4, 10.69, 16.01], [4.72, 7.73, 16.47], [6.68, 0.26, 16.47], [4.76, 14.93, 16.58], [6.64, 7.46, 16.58], [4.74, 6.0, 17.45], [6.66, 13.47, 17.45], [4.75, 13.27, 17.81], [6.65, 5.8, 17.81], [4.75, 9.02, 17.83], [6.65, 1.55, 17.83], [4.84, 11.6, 18.6], [6.56, 4.13, 18.6], [6.65, 6.71, 19.38], [4.75, 14.18, 19.38], [6.65, 2.46, 19.39], [4.75, 9.93, 19.39], [6.66, 9.73, 19.76], [4.74, 2.26, 19.76], [6.64, 0.79, 20.63], [4.76, 8.26, 20.63], [6.68, 7.99, 20.74], [4.72, 0.52, 20.74], [6.4, 12.51, 21.19], [5.01, 5.04, 21.19], [6.68, 3.58, 21.28], [4.72, 11.05, 21.28], [6.6, 6.43, 21.96], [4.8, 13.9, 21.96], [6.7, 8.91, 22.53], [4.7, 1.44, 22.53], [6.62, 11.75, 23.21], [4.78, 4.28, 23.21], [6.91, 2.83, 23.3], [4.5, 10.3, 23.3], [6.62, 7.34, 23.76], [4.78, 14.81, 23.76], [6.65, 14.51, 23.88], [4.74, 7.09, 23.89], [6.63, 5.62, 24.73], [4.75, 13.09, 24.76], [6.64, 12.89, 25.12], [4.76, 5.41, 25.14], [6.65, 8.53, 25.22], [4.8, 1.18, 25.12], [6.69, 11.16, 25.78], [4.69, 3.78, 25.92], [4.78, 6.37, 26.76], [6.6, 13.64, 26.78], [4.74, 2.07, 26.68], [6.66, 9.59, 26.62], [4.74, 9.48, 27.16], [6.62, 1.9, 27.16], [4.72, 0.49, 27.91], [6.68, 8.19, 28.19], [4.77, 7.72, 27.93], [6.64, 0.05, 27.93], [6.6, 4.28, 29.21], [4.61, 3.03, 28.78], [4.75, 7.27, 29.69], [6.42, 14.68, 29.75], [6.41, 5.46, 31.13], [3.08, 3.87, 31.49], [2.46, 2.19, 43.71], [4.4, 4.14, 43.7], [7.23, 3.17, 43.09], [2.45, 4.11, 42.01], [4.4, 2.22, 42.0], [1.52, 1.3, 41.12], [2.5, 5.99, 40.19], [0.55, 4.08, 40.18], [3.43, 3.16, 39.28], [2.47, 0.36, 38.31], [0.57, 2.23, 38.31], [1.52, 5.03, 37.39], [2.47, 2.22, 36.5], [4.41, 4.1, 36.44], [7.17, 3.21, 35.47], [2.5, 4.05, 34.72], [4.39, 2.18, 34.63], [1.63, 1.38, 33.69], [2.61, 6.0, 32.97], [0.68, 4.02, 32.85], [4.61, 1.1, 30.17], [2.46, 9.66, 43.71], [4.4, 11.61, 43.7], [7.23, 10.64, 43.09], [2.45, 11.59, 42.01], [4.4, 9.69, 42.0], [1.52, 8.77, 41.12], [2.5, 13.46, 40.19], [0.55, 11.55, 40.18], [3.43, 10.63, 39.28], [2.47, 7.83, 38.31], [0.57, 9.7, 38.31], [1.52, 12.5, 37.39], [2.44, 9.69, 36.44], [4.36, 11.59, 36.44], [7.21, 10.67, 35.51], [2.38, 11.6, 34.62], [4.35, 9.67, 34.67], [1.5, 8.86, 33.38], [2.33, 13.58, 32.83], [0.35, 11.68, 32.85], [2.68, 7.38, 30.49], [6.26, 13.4, 43.71], [0.6, 0.41, 43.7], [3.42, 14.37, 43.09], [6.25, 0.38, 42.01], [0.6, 13.42, 42.0], [5.33, 12.5, 41.12], [6.3, 2.25, 40.19], [4.36, 0.35, 40.18], [7.23, 14.37, 39.28], [6.28, 11.57, 38.31], [4.37, 13.43, 38.31], [5.32, 1.29, 37.39], [6.24, 13.42, 36.46], [0.59, 0.39, 36.46], [3.42, 14.35, 35.56], [6.28, 0.31, 34.68], [0.54, 13.47, 34.69], [4.99, 12.25, 33.54], [6.24, 2.06, 32.82], [4.4, 0.13, 32.91], [7.19, 14.2, 31.76], [6.26, 5.93, 43.71], [0.6, 7.88, 43.7], [3.42, 6.9, 43.09], [6.25, 7.85, 42.01], [0.6, 5.95, 42.0], [5.33, 5.03, 41.12], [6.3, 9.72, 40.19], [4.36, 7.82, 40.18], [7.23, 6.9, 39.28], [6.28, 4.09, 38.31], [4.37, 5.96, 38.31], [5.32, 8.76, 37.39], [6.28, 5.95, 36.41], [0.61, 7.85, 36.44], [3.5, 6.85, 35.51], [6.36, 7.87, 34.63], [0.61, 6.0, 34.6], [5.6, 5.15, 33.11], [6.24, 9.78, 32.89], [4.4, 7.82, 32.93], [6.77, 7.57, 30.67]], "largest_force_eV_per_A": 0.061}, "notes_on_the_results": {"warnings": ["Bi₂Ti₄O₁₁'s bare levels, and so the dipole, are those of its partly filled plane, and may be far from a real surface's. So may the line-up, where the crystals hardly bond.", "The Fermi level has reached r²SCAN's own conduction band, whose carriers hold it back, so the barriers are less sure. The edges are read just behind the relaxed atoms.", "The joined cell has rearranged, moving an atom of O in Bi₂Ti₄O₁₁ by 5.1 Å and an atom of Y in YRh₂ by 3.6 Å, and another search could end elsewhere.", "The crystals have begun to react or mix, and the values include that. These atoms have lost at least half of their shortest bonds to their own crystal, and are bonded to the other: 6 O of Bi₂Ti₄O₁₁ (from Bi to Y), 2 Bi of Bi₂Ti₄O₁₁ (from O to Rh) and 2 Y of YRh₂ (from Rh to O)."]}, "run_times": ["structure search with the learned potential PET-MAD and D3 (288 atoms): 1,989 s on 16 vCPUs (AMD EPYC).", "r²SCAN+rVV10 potentials and edges of a bulk crystal in our DFT code (34 atoms): 15 s on 16 vCPUs (AMD EPYC).", "HSE06 band edges of a bulk crystal in our DFT code (34 atoms): 14 s on 60 vCPUs (AMD EPYC).", "r²SCAN+rVV10 relaxation of a slab in our DFT code, 7 runs (84 to 288 atoms): 109 to 1,493 s each on 16 vCPUs (AMD EPYC, Intel Xeon).", "r²SCAN+rVV10 single point of a slab in our DFT code, 3 runs (288 atoms): 459 to 759 s each on 60 vCPUs (Intel Xeon).", "r²SCAN+rVV10 single point of a slab in our DFT code, 4 runs (84 to 204 atoms): 77 to 284 s each on 16 vCPUs (AMD EPYC, Intel Xeon)."]}